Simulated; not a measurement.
{"formula": "La2GaSi", "space_group": "Amm2", "property": "Bader charges", "method": {"name": "r²SCAN, with Bader's analysis of the density", "program": "our DFT code", "known_error": "In our tests on over 100 crystals, our DFT code's and VASP's mean charges of an element differed by 0.01 e in the median, and by about 0.3 e at most, in perchlorates, where our DFT code's match a calculation with all the electrons."}, "notes": ["A Bader charge is not an oxidation state: in a salt it's usually smaller, and in an alloy it also counts how the atoms share the space.", "Our own script averages the atoms' charges, and gives any maximum of the density on a bond between two like atoms of a non-metal or metalloid to those atoms.", "Electrons between the atoms, as in an electride, count as an atom's unless the density has a maximum there.", "The remaining notes are on the crystal's structure and ground state.", "r²SCAN can give a metal moments that are too large, or that the real one lacks, and can choose the wrong order."], "caution": "The crystal's structure or ground state is in some doubt; see the notes after the results.", "values": {"mean_charges_e": {"La": 1.24, "Ga": -1.05, "Si": -1.44}, "mean_basin_volumes_Å3": {"La": 26.3, "Ga": 26.6, "Si": 29.2}}, "structure": {"cell": {"a": 4.14, "b": 4.57, "c": 11.452}, "sites": [["La", "2a", 0, 0, 0], ["La", "2b", 0.5, 0, 0.2835], ["Ga", "2a", 0, 0, 0.7074], ["Si", "2b", 0.5, 0, 0.5739]], "relaxed_in": "r²SCAN", "starting_structure": "a guess, made by putting other elements into a structure that a learned potential had relaxed, and scaling its cell"}, "ground_state": {"method": "r²SCAN", "program": "our DFT code", "energy_above_hull_meV_per_atom": 0, "magnetic_order": "ferromagnetic", "kind_of_order_is_decided_in_this_method": false}, "notes_on_the_results": {"notes": ["The remaining notes are on the crystal's structure and ground state.", "The magnetic order is undecided, since a rougher run with opposed spins, which are slight within the atomic spheres, ended near or below parallel spins and wasn't followed up."]}, "run_times": {"this_property": ["Our DFT code, r²SCAN single point with Bader charges (4 atoms, 1,944 k-points, spin-polarised): 89 s on 16 vCPUs (Intel Xeon)."]}}